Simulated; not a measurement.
{"subject": "Diffusion of the Si interstitial along the coincidence interface of Si-terminated CoSi2(111) with N-terminated wurtzite AlN(000-1)", "series": ["Interstitials diffusing along the coincidence interface of Si-terminated CoSi2(111) with N-terminated wurtzite AlN(000-1), in which the moving element changes", "Diffusion of the Si interstitial along interfaces of CoSi2 (fluorite), in which the liner or cap changes"], "method": "Plane-wave PAW r²SCAN, at a cutoff of 510 eV, with no spin–orbit coupling, zero-point energy, tunnelling or entropy. The periodic cell has 212 sites and one defect, 11.3 Å from its images. Its size is fixed, as are the atoms at its second interface, 12.4 Å away through the CoSi2 and 10.2 Å on the other side. The perfect crystal's cell has 96 sites, and meshes that are about as dense. The perfect crystal's lowest form was also relaxed in r²SCAN in a cell of 324 sites. That changes its lowest energy by -0.23 eV in r²SCAN, and the segregation energies count from there. PBEsol and RPBE take r²SCAN's change. The perfect crystal's barriers are still the smaller cell's. A learned potential proposed the defect's forms and the hops between them, some of several atoms at once, from 4.5 Å into the CoSi2, where heights are negative, to 1.0 Å beyond the interface. An optimiser of ours then relaxed on r²SCAN's forces the forms that might be lowest, and the forms and saddles of the lowest routes, aiming at 0.03 eV/Å, on 4 k-points and with a Gaussian smearing of 0.25 eV. Those runs had no spin. For some lesser hop it found only a path that stays under the route's top, and no saddle. Hops in which atoms pass from site to site in a ring round the cell, or that take an antisite about half its width from the rest of the defect, were left out. Each relaxed hop was traced from end to end, in steps that move no atom by more than about 1 Å, so a short one may have no points but its ends and its top. No frequencies were calculated. Each energy is a single point on 25 k-points, with a search for lower electronic states, extrapolated from a smearing of 0.15 eV. There the program solves a few k-points and interpolates to the rest, and the search's trials take a coarser mesh. The other methods are such single points on r²SCAN's deciding structures, on 25 k-points, scaled to their own volume of CoSi2: PBEsol (480 eV, lengths × 0.9993) and RPBE (480 eV, lengths × 1.0144). Lengths, charges and moments are r²SCAN's. A route is a chain of hops that carries the defect on without end, at least partly along the named direction, and its migration barrier is its highest point over that defect's lowest form. Forms with Si on the other element's site, beside an extra atom of that, were sought too, and a barrier counts from one if it's lowest. Hops to them weren't sought systematically, though any that turned up count, and that atom wasn't followed away. The clean interface has the crystal's composition, and a strongly bound defect may mean that a real one doesn't. Each migration barrier counts from the lowest state in its own cell, so where the interface binds the mover it can have a higher one than the crystal and still carry more.", "known_errors": "In random cases without a gap, a second search, twice as hard and on another potential, changed the easiest direction's value by 0.03 eV on average (2% of the mean value), and by over 0.1 eV in 4 of 32, and the other direction's by 0.02 eV on average (1% of the mean value), and by over 0.1 eV in 3 of 32. In tests, mostly of metals' grain boundaries, a new search in a cell of about twice the area changed the easiest direction's value by 0.15 eV on average (8% of the mean value), and by over 0.1 eV in 7 of 12, and the other direction's by 0.13 eV on average (6% of the mean value), and by over 0.1 eV in 3 of 11. One ordered boundary or interface at 0 K isn't a real one, which is more disordered and has many routes. ", "lab_check": "This sort missed its lab check, of activation energies along wires' interfaces. Differences between liners or caps were off by 0.39 eV, or 128% of their measured size. Real liners and caps are often amorphous, and ours are crystals.", "clean_interface": {"method": "r²SCAN", "surface_cells_of_wire_and_partner": [9, 13], "angle_between_their_shortest_lattice_vectors_deg": 13.9, "wire_strain_percent": 0, "partner_principal_strains_percent": [0.7, 0.7], "wire_thickness_A": 12.4, "partner_thickness_A": 10.2, "wire_atoms_in_a_full_layer": 27, "wire_atoms_added_at_the_interface": 0, "wires_outer_layers": [{"atoms": 27, "spacing_from_the_partners_first_layer_A": 2.49}], "pairs_across_the_interface": {"Co-Al": {"shortest_A": 2.85, "within_2.96_A": {"pairs_per_nm2": 0.9, "mean_A": 2.85}}, "Co-N": {"shortest_A": 2.1, "within_2.36_A": {"pairs_per_nm2": 2.7, "mean_A": 2.16}}, "Si-Al": {"shortest_A": 2.71, "within_2.78_A": {"pairs_per_nm2": 5.4, "mean_A": 2.74}}, "Si-N": {"shortest_A": 1.81, "within_2.18_A": {"pairs_per_nm2": 9.1, "mean_A": 1.85}}}, "a_layer_of_the_wire": "It has 3 planes, over which its values are means. The outermost plane is 1.77 Å from the partner's first layer.", "work_of_separation_J_m2": 3.28, "work_of_adhesion_against_a_perfect_face_J_m2": 3.28, "work_of_parting_one_layer_within_the_wire_J_m2": 2.78, "found_by": "learned potentials' searches over translations and the number of the wire's formula units, with the lowest forms relaxed in r²SCAN. The orientation and termination were chosen, and the interface was kept sharp."}, "doubts": ["Some of these results are doubtful; see the notes after them."], "in_the_perfect_crystal": [{"defect": "the Si interstitial", "searched": {"PET-MAD": {"starts": 61, "forms": 1, "paths": 4}, "r²SCAN": {"forms": 4, "paths": 1}}, "forms": [{"form": "A", "antisites": ["Si on Co"], "atoms_between_sites": ["Co"], "Si_atom_farthest_off_a_site": {"neighbours_A": {"Si": [2.44, 2.45, 2.45, 2.45, 2.45, 2.46, 2.46, 2.46]}, "next_atom_beyond_those_A": 3.72, "Voronoi_volume_A3": 12.7, "from_the_nearest_Si_site_A": 2.3, "Bader_charge_e": -0.79}, "host_atoms_well_off_their_sites": 2, "over_the_lowest_form_eV": {"r²SCAN": 0.0}}, {"form": "B", "antisites": ["Si on Co"], "atoms_between_sites": ["Co"], "Si_atom_farthest_off_a_site": {"neighbours_A": {"Co": [2.23], "Si": [2.41, 2.41, 2.41, 2.42, 2.58, 2.58, 2.59, 2.59]}, "next_atom_beyond_those_A": 3.72, "Voronoi_volume_A3": 12.5, "from_the_nearest_Si_site_A": 2.28, "Bader_charge_e": -0.43}, "host_atoms_well_off_their_sites": 2, "over_the_lowest_form_eV": {"r²SCAN": 0.09}}, {"form": "C", "atoms_between_sites": ["Si"], "Si_atom_farthest_off_a_site": {"neighbours_A": {"Si": [2.47, 2.47, 2.47, 2.47, 2.47, 2.48, 2.48, 2.48], "Co": [2.54, 2.54, 2.54, 2.54, 2.54, 2.55]}, "next_atom_beyond_those_A": 4.4, "Voronoi_volume_A3": 10.5, "from_the_nearest_Si_site_A": 2.3, "Bader_charge_e": 0.46}, "host_atoms_well_off_their_sites": 1, "over_the_lowest_form_eV": {"r²SCAN": 0.97}}], "main_hops": [{"hop": 1, "between_forms": ["C", "C"], "atoms_that_move_A": [["Si", 2.25], ["Si", 2.25]], "Si_at_the_top": {"neighbours_A": {"Co": [2.12, 2.23, 2.23], "Si": [2.2, 2.3, 2.3]}, "next_atom_beyond_those_A": 2.6, "Voronoi_volume_A3": 11.8}, "top_over_its_two_ends_eV": {"r²SCAN": [2.06, 2.06]}, "top_over_the_lowest_form_eV": {"r²SCAN": 3.03}}], "lowest_route_in_any_direction": {"hops_in_a_repeat": 1, "repeat_A": 3.76, "highest_hop": 1, "migration_barrier_eV": {"r²SCAN": 3.03, "PBEsol": 2.79, "RPBE": 2.61}}}], "at_the_interface": [{"defect": "the Si interstitial", "searched": {"PET-MAD": {"starts": 396, "forms": 111, "paths": 917}, "r²SCAN": {"forms": 18, "paths": 7, "further_tops_looked_at": 20}}, "forms": [{"form": "A", "atoms_between_sites": ["Co", "Co", "Co", "Si"], "Si_atom_farthest_off_a_site": {"height_A": -0.55, "neighbours_A": {"N": [1.77]}, "next_atom_beyond_those_A": 2.12, "Voronoi_volume_A3": 12.0, "from_the_nearest_Si_site_A": 2.24, "Bader_charge_e": 1.24, "moment_muB": -0.01}, "host_atoms_well_off_their_sites": 2, "over_the_lowest_form_eV": {"r²SCAN": 0.0}}, {"form": "B", "atoms_between_sites": ["Co", "Co", "Si", "Si"], "Si_atom_farthest_off_a_site": {"height_A": -0.54, "neighbours_A": {"N": [1.77]}, "next_atom_beyond_those_A": 2.13, "Voronoi_volume_A3": 12.1, "from_the_nearest_Si_site_A": 2.22, "Bader_charge_e": 1.18}, "host_atoms_well_off_their_sites": 4, "over_the_lowest_form_eV": {"r²SCAN": 0.02}}, {"form": "C", "atoms_between_sites": ["Co", "Co", "Si"], "Si_atom_farthest_off_a_site": {"height_A": -0.83, "neighbours_A": {"N": [1.81], "Co": [2.15], "Si": [2.3, 2.39]}, "next_atom_beyond_those_A": 2.57, "Voronoi_volume_A3": 12.8, "from_the_nearest_Si_site_A": 1.9}, "host_atoms_well_off_their_sites": 2, "over_the_lowest_form_eV": {"r²SCAN": 0.02}}, {"form": "D", "atoms_between_sites": ["Co", "Co", "Si", "Si", "Si"], "Si_atom_farthest_off_a_site": {"height_A": -0.8, "neighbours_A": {"N": [1.82], "Co": [2.13, 2.3], "Si": [2.38]}, "next_atom_beyond_those_A": 2.56, "Voronoi_volume_A3": 12.6, "from_the_nearest_Si_site_A": 2.12, "Bader_charge_e": 1.01, "moment_muB": -0.0}, "host_atoms_well_off_their_sites": 4, "over_the_lowest_form_eV": {"r²SCAN": 0.06}}, {"form": "E", "atoms_between_sites": ["Co", "Co", "Si", "Si"], "Si_atom_farthest_off_a_site": {"height_A": -0.59, "neighbours_A": {"N": [1.77]}, "next_atom_beyond_those_A": 2.13, "Voronoi_volume_A3": 12.2, "from_the_nearest_Si_site_A": 2.16, "Bader_charge_e": 1.12, "moment_muB": -0.0}, "host_atoms_well_off_their_sites": 3, "over_the_lowest_form_eV": {"r²SCAN": 0.1}}, {"form": "F", "atoms_between_sites": ["Co", "Si", "Si", "Si", "Si", "Si"], "Si_atom_farthest_off_a_site": {"height_A": -0.72, "neighbours_A": {"N": [1.79], "Co": [2.14, 2.32], "Si": [2.32, 2.39, 2.49]}, "next_atom_beyond_those_A": 2.79, "Voronoi_volume_A3": 11.6, "from_the_nearest_Si_site_A": 1.72, "Bader_charge_e": 0.95}, "host_atoms_well_off_their_sites": 3, "over_the_lowest_form_eV": {"r²SCAN": 0.19}}, {"form": "G", "atoms_between_sites": ["Co", "Co", "Si", "Si", "Si", "Si", "Si"], "Si_atom_farthest_off_a_site": {"height_A": -0.57, "neighbours_A": {"N": [1.77], "Co": [2.11]}, "next_atom_beyond_those_A": 2.35, "Voronoi_volume_A3": 12.5, "from_the_nearest_Si_site_A": 2.18, "Bader_charge_e": 1.11}, "host_atoms_well_off_their_sites": 6, "over_the_lowest_form_eV": {"r²SCAN": 0.31}}, {"form": "H", "atoms_between_sites": ["Co", "Co", "Co", "Si", "Si", "Si"], "Si_atom_farthest_off_a_site": {"height_A": -0.54, "neighbours_A": {"N": [1.76]}, "next_atom_beyond_those_A": 2.12, "Voronoi_volume_A3": 12.0, "from_the_nearest_Si_site_A": 2.22, "Bader_charge_e": 1.16, "moment_muB": 0.0}, "host_atoms_well_off_their_sites": 3, "over_the_lowest_form_eV": {"r²SCAN": 0.39}}, {"form": "I", "atoms_between_sites": ["Co", "Co", "Si"], "Si_atom_farthest_off_a_site": {"height_A": -0.54, "neighbours_A": {"N": [1.76]}, "next_atom_beyond_those_A": 2.12, "Voronoi_volume_A3": 12.0, "from_the_nearest_Si_site_A": 2.22, "Bader_charge_e": 1.17}, "host_atoms_well_off_their_sites": 3, "over_the_lowest_form_eV": {"r²SCAN": 0.4}}, {"form": "J", "atoms_between_sites": ["Co", "Co", "Co", "Si", "Si", "Si", "Si", "Si"], "Si_atom_farthest_off_a_site": {"height_A": -0.62, "neighbours_A": {"N": [1.78], "Co": [2.11, 2.23], "Si": [2.42, 2.44]}, "next_atom_beyond_those_A": 2.69, "Voronoi_volume_A3": 12.4, "from_the_nearest_Si_site_A": 2.28, "Bader_charge_e": 1.06, "moment_muB": -0.01}, "host_atoms_well_off_their_sites": 6, "over_the_lowest_form_eV": {"r²SCAN": 0.57}}, {"form": "K", "atoms_between_sites": ["Co", "Co", "Si", "Si", "Si"], "Si_atom_farthest_off_a_site": {"height_A": -0.88, "neighbours_A": {"N": [1.9], "Co": [2.1]}, "next_atom_beyond_those_A": 2.41, "Voronoi_volume_A3": 12.8, "from_the_nearest_Si_site_A": 1.97, "Bader_charge_e": 1.06, "moment_muB": 0.0}, "host_atoms_well_off_their_sites": 3, "over_the_lowest_form_eV": {"r²SCAN": 0.77}}, {"form": "L", "atoms_between_sites": ["Co", "Co", "Si", "Si"], "Si_atom_farthest_off_a_site": {"height_A": -1.68, "neighbours_A": {"Co": [2.11, 2.38], "Si": [2.28, 2.39, 2.48, 2.54, 2.65]}, "next_atom_beyond_those_A": 3.02, "Voronoi_volume_A3": 13.3, "from_the_nearest_Si_site_A": 1.21, "Bader_charge_e": 0.16, "moment_muB": -0.02}, "host_atoms_well_off_their_sites": 2, "over_the_lowest_form_eV": {"r²SCAN": 0.81}}, {"form": "M", "atoms_between_sites": ["Co", "Co", "Si", "Si"], "Si_atom_farthest_off_a_site": {"height_A": -1.71, "neighbours_A": {"Co": [2.14, 2.31], "Si": [2.3, 2.41, 2.5, 2.51, 2.55]}, "next_atom_beyond_those_A": 2.83, "Voronoi_volume_A3": 13.0, "from_the_nearest_Si_site_A": 1.22, "Bader_charge_e": 0.17, "moment_muB": -0.01}, "host_atoms_well_off_their_sites": 4, "over_the_lowest_form_eV": {"r²SCAN": 0.96}}], "main_hops": [{"hop": 1, "between_forms": ["J", "B"], "atoms_that_move_A": [["Si", 2.56]], "Si_at_the_top": {"height_A": -2.44, "neighbours_A": {"Co": [2.16, 2.55], "Si": [2.33, 2.39, 2.48, 2.54]}, "next_atom_beyond_those_A": 2.82, "Voronoi_volume_A3": 14.4, "Bader_charge_e": 0.18, "moment_muB": 0.0}, "top_over_its_two_ends_eV": {"r²SCAN": [0.44, 0.99]}, "top_over_the_lowest_form_eV": {"r²SCAN": 1.01}}, {"hop": 2, "between_forms": ["I", "G"], "atoms_that_move_A": [["Si", 2.03], ["Si", 1.9]], "Si_at_the_top": {"height_A": -2.28, "neighbours_A": {"Co": [2.22, 2.25, 2.43], "Si": [2.39, 2.56, 2.57, 2.61, 2.65]}, "next_atom_beyond_those_A": 2.97, "Voronoi_volume_A3": 13.9, "Bader_charge_e": 0.46}, "top_over_its_two_ends_eV": {"r²SCAN": [0.72, 0.81]}, "top_over_the_lowest_form_eV": {"r²SCAN": 1.12}}, {"hop": 3, "between_forms": ["G", "M"], "atoms_that_move_A": [["Si", 2.24]], "Si_at_the_top": {"height_A": -1.43, "neighbours_A": {"Co": [2.08, 2.36], "Si": [2.37, 2.42, 2.61, 2.67], "N": [2.71]}, "next_atom_beyond_those_A": 3.09, "Voronoi_volume_A3": 14.3, "Bader_charge_e": 0.48}, "top_over_its_two_ends_eV": {"r²SCAN": [1.14, 0.49]}, "top_over_the_lowest_form_eV": {"r²SCAN": 1.45}}, {"hop": 4, "between_forms": ["K", "L"], "atoms_that_move_A": [["Co", 1.22], ["Si", 0.91]], "Co_at_the_top": {"height_A": -1.53, "neighbours_A": {"Si": [2.1, 2.16, 2.27, 2.28, 2.5, 2.64], "Co": [2.65], "N": [2.76]}, "next_atom_beyond_those_A": 3.24, "Voronoi_volume_A3": 12.4, "Bader_charge_e": -0.71, "moment_muB": 0.61}, "top_over_its_two_ends_eV": {"r²SCAN": [0.7, 0.65]}, "top_over_the_lowest_form_eV": {"r²SCAN": 1.47}}], "lowest_route_along_[-101]": {"hops_in_a_repeat": 8, "repeat_A": {"[-101]": 5.64, "[1-21]": 9.76}, "highest_hop": 4, "migration_barrier_eV": {"r²SCAN": 1.47, "PBEsol": 1.55, "RPBE": 1.38}}, "lowest_route_along_[1-21]": {"hops_in_a_repeat": 8, "repeat_A": {"[-101]": 5.64, "[1-21]": 9.76}, "highest_hop": 4, "migration_barrier_eV": {"r²SCAN": 1.47, "PBEsol": 1.55, "RPBE": 1.38}}}], "result": {"in the perfect crystal": {"migration_barrier_eV": {"r²SCAN": 3.03, "PBEsol": 2.79, "RPBE": 2.61}}, "along [-101]": {"migration_barrier_eV": {"r²SCAN": 1.47, "PBEsol": 1.55, "RPBE": 1.38}}, "along [1-21]": {"migration_barrier_eV": {"r²SCAN": 1.47, "PBEsol": 1.55, "RPBE": 1.38}}, "segregation_energy_eV_negative_if_bound": {"r²SCAN": -1.6, "PBEsol": -1.4, "RPBE": -1.66}, "easiest_top_over_the_lowest_state_in_the_perfect_crystal_eV": {"r²SCAN": -0.13, "PBEsol": 0.15, "RPBE": -0.28}, "easiest_direction_less_the_perfect_crystal_eV": {"r²SCAN": -1.56, "PBEsol": -1.24, "RPBE": -1.23}, "agreement": "The methods agree on the sign. In r²SCAN, PBEsol and RPBE the migration barrier is lower along the interface. They span 0.33 eV, or 21% of the largest.", "with_the_segregation_energy_counted": {"about": "That difference plus the segregation energy is the change in the activation energy of the flux that this defect carries, while it's dilute and in equilibrium with the perfect crystal. A strongly bound one soon fills its sites, and then gains less. Another defect may carry more.", "easiest_direction_less_the_perfect_crystal_eV": {"r²SCAN": -3.16, "PBEsol": -2.64, "RPBE": -2.89}, "agreement": "The methods agree on the sign. In r²SCAN, PBEsol and RPBE that flux has a lower activation energy along the interface. They span 0.52 eV, or 16% of the largest."}, "log10_rates": {"about": "The common logarithm of (kT/h) exp(−E/kT), per second, with that migration barrier as E. The prefactor is assumed, and entropies and correlation are left out, so it may be off by a few powers of ten. It's for a defect that is already there.", "at_100_C": {"easiest direction": {"r²SCAN": -7.0, "PBEsol": -8.0, "RPBE": -5.7, "spread": 2.3}, "perfect crystal": {"r²SCAN": -28.0, "PBEsol": -24.8, "RPBE": -22.4, "spread": 5.6}}, "at_400_C": {"easiest direction": {"r²SCAN": 2.1, "PBEsol": 1.5, "RPBE": 2.8, "spread": 1.3}, "perfect crystal": {"r²SCAN": -9.5, "PBEsol": -7.7, "RPBE": -6.4, "spread": 3.1}}}}, "structures": {"of": "the Si interstitial, at the interface, relaxed in r²SCAN", "cell_A": [[11.2757, 0.0, 0.0], [-5.6379, 9.765, 0.0], [-1.1469, 0.1713, 22.6088]], "interface_at_z_A": 11.3, "symbols": "Co Co Co Co Co Co Co Co Co N N N N N N N N N N N N N Al Al Al Al Al Al Al Al Al Al Al Al Al Si Si Si Si Si Si Si Si Si Si Si Si Si Si Si Si Si Si Co Co Co Co Co Co Co Co Co Co Co Co Co Co Co Co Co Co Co Co Co Co Co Co Co Co Co N N N N N N N N N N N N N Al Al Al Al Al Al Al Al Al Al Al Al Al N N N N N N N N N N N N N Al Al Al Al Al Al Al Al Al Al Al Al Al N N N N N N N N N N N N N Al Al Al Al Al Al Al Al Al Al Al Al Al Si Si Si Si Si Si Si Si Si Si Si Si Si Si Si Si Si Si Si Si Si Si Si Si Si Si Si Si Si Si Si Si Si Si Si Si Si Si Si Si Si Si Si Si Si Si Si Si Si Si Si Si Si Si Si", "lowest_form_A": [[3.28, 9.76, 0.37], [6.97, 3.29, 0.58], [5.11, 6.55, 0.4], [1.34, 0.04, 0.41], [-0.55, 3.27, 0.43], [-2.42, 6.64, 0.38], [5.09, 0.06, 0.42], [3.14, 3.25, 0.44], [0.19, 6.72, 22.59], [-2.8, 5.92, 19.61], [-0.65, 3.71, 19.62], [0.18, 6.71, 19.48], [1.49, 1.47, 19.69], [2.35, 4.53, 19.62], [3.19, 7.51, 19.62], [-2.01, 8.93, 19.64], [4.49, 2.23, 19.63], [5.42, 5.24, 19.62], [-5.02, 8.21, 19.68], [0.99, 9.7, 19.61], [7.56, 2.94, 19.61], [9.72, 0.72, 19.68], [-3.3, 7.63, 20.3], [-1.04, 5.48, 20.21], [-0.27, 8.39, 20.2], [1.12, 3.25, 20.29], [1.86, 6.28, 20.2], [2.72, 9.28, 20.29], [3.26, 0.92, 20.27], [4.09, 4.0, 20.19], [4.89, 6.96, 20.27], [0.18, 0.21, 20.4], [6.23, 1.71, 20.18], [7.14, 4.7, 20.18], [-1.97, 2.52, 20.27], [-1.66, 1.29, 22.55], [-3.59, 4.56, 22.59], [-5.46, 7.83, 22.55], [2.06, 1.28, 22.57], [0.18, 4.5, 22.49], [-1.71, 7.85, 22.47], [5.85, 1.31, 22.58], [3.94, 4.51, 22.59], [2.11, 7.81, 22.47], [8.86, 2.17, 1.31], [6.99, 5.48, 1.27], [5.12, 8.71, 1.32], [1.3, 2.18, 1.35], [-0.53, 5.49, 1.17], [-2.42, 8.76, 1.32], [5.07, 2.21, 1.34], [3.2, 5.46, 1.18], [1.36, 8.71, 1.2], [5.14, 8.7, 3.55], [8.87, 2.14, 3.55], [6.98, 5.47, 3.52], [-2.41, 8.7, 3.6], [1.35, 2.14, 3.6], [-0.5, 5.46, 3.41], [1.33, 8.69, 3.46], [5.09, 2.15, 3.63], [3.22, 5.44, 3.42], [-4.28, 7.62, 6.79], [-0.57, 1.03, 6.76], [-2.38, 4.3, 6.38], [-0.48, 7.49, 6.64], [3.21, 1.0, 6.86], [1.4, 4.29, 6.48], [3.24, 7.59, 6.44], [7.03, 1.02, 6.8], [5.13, 4.38, 6.59], [-3.1, 6.44, 9.25], [-4.97, 9.76, 10.31], [-0.39, 3.78, 9.33], [0.7, 6.46, 9.25], [-1.21, 9.74, 9.47], [3.37, 2.72, 9.44], [5.23, 5.96, 9.23], [2.54, 8.5, 10.34], [7.21, 2.75, 9.27], [-3.21, 7.86, 12.24], [-1.15, 5.54, 12.14], [-0.2, 8.49, 12.25], [1.06, 3.17, 12.18], [1.87, 6.23, 12.49], [2.72, 9.28, 12.29], [3.14, 1.03, 12.4], [4.05, 4.13, 12.28], [4.94, 7.15, 12.3], [0.17, 0.26, 12.31], [6.05, 1.78, 12.14], [7.05, 4.8, 12.12], [9.22, 2.48, 12.09], [-2.89, 6.05, 12.7], [-0.72, 3.73, 12.65], [0.13, 6.75, 12.86], [1.4, 1.46, 12.94], [2.29, 4.46, 12.88], [3.17, 7.61, 12.89], [-1.92, 9.07, 12.87], [4.41, 2.34, 12.85], [5.36, 5.37, 12.8], [-4.99, 8.35, 12.84], [1.04, 9.82, 12.79], [7.45, 3.0, 12.64], [9.7, 0.71, 12.71], [-2.89, 6.01, 14.61], [-0.71, 3.74, 14.58], [0.13, 6.76, 14.72], [1.44, 1.5, 14.79], [2.31, 4.47, 14.74], [3.2, 7.53, 14.76], [-1.99, 9.02, 14.73], [4.48, 2.28, 14.72], [5.37, 5.28, 14.69], [-5.01, 8.26, 14.72], [1.01, 9.8, 14.69], [7.51, 3.0, 14.58], [9.7, 0.76, 14.65], [-3.29, 7.75, 15.28], [-1.16, 5.47, 15.22], [-0.26, 8.53, 15.29], [1.0, 3.24, 15.31], [1.9, 6.26, 15.26], [2.76, 9.3, 15.27], [3.19, 1.01, 15.32], [4.06, 4.03, 15.3], [4.95, 7.03, 15.3], [0.14, 0.24, 15.3], [6.22, 1.77, 15.27], [7.1, 4.75, 15.23], [-2.02, 2.5, 15.21], [-3.3, 7.72, 17.17], [-1.14, 5.46, 17.1], [-0.27, 8.5, 17.15], [1.03, 3.24, 17.19], [1.91, 6.25, 17.13], [2.76, 9.27, 17.16], [3.2, 0.98, 17.2], [4.07, 4.01, 17.18], [4.94, 7.01, 17.18], [0.16, 0.23, 17.2], [6.23, 1.74, 17.16], [7.12, 4.73, 17.13], [-2.0, 2.48, 17.12], [-2.85, 5.97, 17.73], [-0.7, 3.73, 17.74], [0.16, 6.73, 17.64], [1.46, 1.48, 17.79], [2.33, 4.51, 17.74], [3.2, 7.52, 17.73], [-2.01, 8.98, 17.75], [4.49, 2.24, 17.75], [5.39, 5.26, 17.74], [-5.03, 8.25, 17.79], [1.02, 9.74, 17.73], [7.55, 2.98, 17.73], [9.71, 0.74, 17.78], [1.36, 0.01, 2.77], [-0.53, 3.24, 2.77], [-2.41, 6.56, 2.73], [5.09, 0.03, 2.77], [3.22, 3.23, 2.79], [1.36, 6.54, 2.69], [8.88, 0.0, 2.74], [6.97, 3.26, 2.84], [5.12, 6.54, 2.73], [-0.53, 1.07, 4.37], [-2.39, 4.36, 4.14], [-4.29, 7.62, 4.36], [3.22, 1.07, 4.45], [1.35, 4.34, 4.21], [-0.53, 7.6, 4.29], [6.99, 1.06, 4.35], [5.1, 4.36, 4.26], [3.23, 7.61, 4.2], [-2.39, 8.67, 5.86], [1.35, 2.07, 5.88], [-0.49, 5.38, 5.68], [1.34, 8.67, 5.76], [5.11, 2.1, 5.89], [3.25, 5.39, 5.68], [5.16, 8.71, 5.82], [8.88, 2.09, 5.81], [6.99, 5.45, 5.75], [-4.35, 9.82, 7.62], [-0.51, 3.25, 7.15], [-2.41, 6.4, 7.08], [-0.51, 9.68, 7.33], [3.26, 3.21, 7.21], [1.42, 6.44, 7.06], [3.25, 9.64, 7.31], [7.05, 3.25, 7.08], [5.07, 6.53, 7.08], [-1.22, 7.64, 8.78], [2.83, 0.92, 10.62], [1.66, 4.3, 8.76], [3.2, 7.29, 8.61], [7.03, 0.46, 9.07], [5.24, 3.73, 8.76], [-4.83, 7.86, 9.02], [-0.56, 1.36, 9.0], [-2.49, 4.3, 8.64], [-3.07, 8.32, 10.47], [1.17, 2.6, 10.4], [-1.16, 5.61, 10.3], [0.28, 8.47, 10.48], [5.5, 1.8, 10.34], [3.8, 4.6, 10.52], [4.67, 7.69, 10.58], [9.15, 2.47, 10.26], [6.96, 4.82, 10.28], [2.19, 6.31, 10.76]], "top_of_the_easiest_route_A": [[3.28, 9.76, 0.37], [6.97, 3.29, 0.58], [5.11, 6.55, 0.4], [1.34, 0.04, 0.41], [-0.55, 3.27, 0.43], [-2.42, 6.64, 0.38], [5.09, 0.06, 0.42], [3.14, 3.25, 0.44], [0.19, 6.72, 22.59], [-2.8, 5.92, 19.61], [-0.65, 3.71, 19.62], [0.18, 6.71, 19.48], [1.49, 1.47, 19.69], [2.35, 4.53, 19.62], [3.19, 7.51, 19.62], [-2.01, 8.93, 19.64], [4.49, 2.23, 19.63], [5.42, 5.24, 19.62], [-5.02, 8.21, 19.68], [0.99, 9.7, 19.61], [7.56, 2.94, 19.61], [9.72, 0.72, 19.68], [-3.3, 7.63, 20.3], [-1.04, 5.48, 20.21], [-0.27, 8.39, 20.2], [1.12, 3.25, 20.29], [1.86, 6.28, 20.2], [2.72, 9.28, 20.29], [3.26, 0.92, 20.27], [4.09, 4.0, 20.19], [4.89, 6.96, 20.27], [0.18, 0.21, 20.4], [6.23, 1.71, 20.18], [7.14, 4.7, 20.18], [-1.97, 2.52, 20.27], [-1.66, 1.29, 22.55], [-3.59, 4.56, 22.59], [-5.46, 7.83, 22.55], [2.06, 1.28, 22.57], [0.18, 4.5, 22.49], [-1.71, 7.85, 22.47], [5.85, 1.31, 22.58], [3.94, 4.51, 22.59], [2.11, 7.81, 22.47], [8.86, 2.17, 1.31], [6.99, 5.48, 1.27], [5.12, 8.71, 1.32], [1.3, 2.18, 1.35], [-0.53, 5.49, 1.17], [-2.42, 8.76, 1.32], [5.07, 2.21, 1.34], [3.2, 5.46, 1.18], [1.36, 8.71, 1.2], [5.09, 8.67, 3.58], [8.87, 2.15, 3.54], [6.97, 5.47, 3.5], [-2.44, 8.71, 3.57], [1.34, 2.16, 3.61], [-0.5, 5.45, 3.41], [1.35, 8.68, 3.47], [5.09, 2.15, 3.61], [3.2, 5.44, 3.46], [-4.32, 7.59, 6.75], [-0.57, 1.04, 6.68], [-2.39, 4.32, 6.34], [-0.57, 7.57, 6.51], [3.2, 1.04, 6.8], [1.36, 4.35, 6.67], [3.14, 7.51, 6.66], [7.06, 1.01, 6.76], [5.13, 4.35, 6.58], [-2.95, 6.37, 9.27], [-5.0, 9.66, 10.3], [-0.25, 3.71, 9.31], [0.96, 6.35, 9.65], [-1.14, 9.67, 9.45], [3.5, 2.58, 9.44], [5.31, 5.84, 9.28], [2.51, 8.5, 9.78], [7.31, 2.73, 9.24], [-3.19, 7.83, 12.25], [-1.12, 5.51, 12.15], [-0.15, 8.5, 12.23], [1.11, 3.14, 12.2], [1.9, 6.25, 12.34], [2.76, 9.32, 12.4], [3.18, 0.99, 12.38], [4.05, 4.14, 12.21], [4.92, 7.16, 12.23], [0.19, 0.27, 12.34], [6.08, 1.79, 12.15], [7.08, 4.8, 12.12], [9.26, 2.53, 12.15], [-2.85, 6.03, 12.71], [-0.66, 3.73, 12.7], [0.23, 6.73, 12.8], [1.45, 1.44, 12.96], [2.29, 4.55, 12.81], [3.12, 7.56, 12.81], [-1.88, 9.03, 12.87], [4.42, 2.33, 12.83], [5.37, 5.38, 12.75], [-4.98, 8.34, 12.82], [1.07, 9.83, 12.82], [7.49, 3.01, 12.68], [9.73, 0.74, 12.8], [-2.87, 6.0, 14.61], [-0.68, 3.74, 14.61], [0.15, 6.76, 14.69], [1.48, 1.49, 14.8], [2.34, 4.47, 14.7], [3.22, 7.52, 14.72], [-1.97, 9.01, 14.73], [4.49, 2.29, 14.7], [5.38, 5.28, 14.64], [-5.0, 8.25, 14.71], [1.01, 9.8, 14.7], [7.53, 3.0, 14.6], [9.74, 0.78, 14.71], [-3.28, 7.74, 15.28], [-1.14, 5.48, 15.22], [-0.25, 8.51, 15.28], [1.04, 3.25, 15.3], [1.92, 6.25, 15.22], [2.78, 9.28, 15.23], [3.22, 1.0, 15.32], [4.07, 4.03, 15.28], [4.95, 7.03, 15.28], [0.17, 0.23, 15.32], [6.23, 1.78, 15.27], [7.11, 4.75, 15.22], [-1.99, 2.51, 15.24], [-3.29, 7.72, 17.16], [-1.13, 5.46, 17.1], [-0.26, 8.5, 17.15], [1.05, 3.24, 17.18], [1.92, 6.25, 17.11], [2.77, 9.27, 17.15], [3.21, 0.98, 17.2], [4.08, 4.01, 17.17], [4.95, 7.0, 17.17], [0.18, 0.22, 17.2], [6.24, 1.75, 17.16], [7.12, 4.73, 17.12], [-1.99, 2.49, 17.14], [-2.84, 5.97, 17.72], [-0.68, 3.73, 17.74], [0.18, 6.73, 17.63], [1.47, 1.48, 17.79], [2.34, 4.52, 17.73], [3.2, 7.51, 17.72], [-2.0, 8.97, 17.75], [4.5, 2.24, 17.74], [5.4, 5.26, 17.73], [-5.02, 8.24, 17.78], [1.03, 9.74, 17.72], [7.56, 2.98, 17.73], [9.71, 0.73, 17.77], [1.33, 0.01, 2.79], [-0.53, 3.24, 2.76], [-2.42, 6.56, 2.73], [5.09, 0.02, 2.77], [3.21, 3.24, 2.79], [1.36, 6.54, 2.7], [8.87, -0.0, 2.75], [6.97, 3.26, 2.83], [5.09, 6.53, 2.74], [-0.54, 1.07, 4.35], [-2.4, 4.36, 4.12], [-4.31, 7.62, 4.35], [3.21, 1.08, 4.42], [1.34, 4.34, 4.3], [-0.54, 7.61, 4.24], [6.99, 1.06, 4.34], [5.09, 4.36, 4.26], [3.2, 7.59, 4.32], [-2.46, 8.69, 5.83], [1.36, 2.14, 5.86], [-0.49, 5.43, 5.69], [1.33, 8.65, 5.79], [5.12, 2.09, 5.86], [3.2, 5.38, 5.75], [5.06, 8.67, 5.87], [8.88, 2.07, 5.78], [6.97, 5.44, 5.73], [-4.3, 9.76, 7.45], [-0.57, 3.28, 7.09], [-2.42, 6.43, 7.06], [-0.54, 9.7, 7.27], [3.27, 3.21, 7.23], [1.2, 6.52, 7.32], [3.22, 9.59, 7.48], [7.07, 3.24, 7.05], [5.04, 6.49, 7.13], [-0.96, 7.48, 8.75], [2.86, 0.82, 10.61], [1.89, 4.31, 8.93], [3.2, 6.66, 8.88], [6.87, 0.44, 8.98], [5.35, 3.63, 8.7], [-4.71, 7.77, 8.96], [-0.13, 1.49, 8.81], [-2.39, 4.26, 8.6], [-3.01, 8.25, 10.48], [1.28, 2.6, 10.47], [-1.08, 5.54, 10.33], [0.36, 8.43, 10.49], [5.58, 1.8, 10.36], [3.96, 4.44, 10.44], [4.74, 7.65, 10.51], [9.25, 2.49, 10.33], [7.06, 4.77, 10.28], [9.66, 0.19, 9.91]]}, "notes_on_the_results": {"doubts": ["For the Si interstitial, in the perfect crystal: its lowest form has an atom on another element's site, and might come apart."]}, "run_times": ["search for forms and paths on the learned potential PET-MAD (213 atoms): 16,818 s on 16 vCPUs (AMD EPYC).", "r²SCAN relaxations of forms, paths and saddles in the DFT code, 42 runs (97 to 213 atoms): 170 to 8,535 s each on 8 vCPUs (AMD EPYC, AMD EPYC 9755, Intel Xeon).", "search for forms and paths on the learned potential PET-MAD, 14 runs (97 to 213 atoms): 2 to 4,747 s each on 8 vCPUs (AMD EPYC, Intel Xeon).", "r²SCAN single point, with a search for lower electronic states, in the DFT code, 19 runs (213 to 325 atoms): 55 to 106 s each on one H100.", "PBEsol stresses of the perfect crystal, for its lattice, in the DFT code (3 atoms): 6 s on 16 vCPUs (AMD EPYC).", "PBEsol single point, with a search for lower electronic states, in the DFT code, 4 runs (213 atoms): 24 to 27 s each on one H100.", "RPBE stresses of the perfect crystal, for its lattice, in the DFT code (3 atoms): 6 s on 16 vCPUs (AMD EPYC).", "RPBE single point, with a search for lower electronic states, in the DFT code, 4 runs (213 atoms): 28 to 45 s each on one H100.", "r²SCAN single point, with a search for lower electronic states, in the DFT code (212 atoms): 70 s on one H200.", "PBEsol single point, with a search for lower electronic states, in the DFT code (212 atoms): 24 s on one H200.", "RPBE single point, with a search for lower electronic states, in the DFT code (212 atoms): 23 s on one H200.", "r²SCAN single point, with a search for lower electronic states, in the DFT code, 6 runs (96 to 97 atoms): 333 to 702 s each on 8 vCPUs (AMD EPYC).", "PBEsol single point, with a search for lower electronic states, in the DFT code, 3 runs (96 to 97 atoms): 216 to 219 s each on 8 vCPUs (AMD EPYC).", "RPBE single point, with a search for lower electronic states, in the DFT code, 3 runs (96 to 97 atoms): 174 to 237 s each on 8 vCPUs (AMD EPYC).", "r²SCAN relaxation (97 atoms): 82 s on 8 vCPUs (AMD EPYC).", "r²SCAN relaxation (325 atoms): 16 s on one H100."]}